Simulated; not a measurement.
{"property": "segregation of a dopant, solute or vacancy to a planar fault", "host": "Ru", "host_structure": "hcp", "fault": "top of the slip by 1/3[-1 2 -1 0] on (1 0 -1 0)", "guest": "Sb on a site of Ru", "series": ["Guests on sites of Ru at the top of the slip by 1/3[-1 2 -1 0] on (1 0 -1 0) in hcp Ru"], "definition": "A segregation energy is that of the cell with the guest at a site, less that with it at the reference, 10.2 Å from the fault's middle. A negative one means that the fault binds the guest. The crystal has slipped by 0.40 of the vector, where its energy is highest, so a negative one lowers the barrier to slip.", "method": "r²SCAN, with plane waves and PAW, in a fixed periodic cell of 144 sites, in which the faults lie 21 Å apart and the guest 10.1 Å from its images. The learned potential PET-MAD, which knows no charge, relaxed 15 starts, with the guest or its neighbours pushed off each site. r²SCAN relaxed every atom, from each ideal site, keeping each start's symmetry, with each atomic plane's centre held sideways. The plane waves faded out smoothly about a cutoff of 450 eV, with Gaussian smearing of 0.2 eV, and energies are taken to zero width. It was relaxed on 4×4×1 k-points, and its energy is on 6×6×2. The DFT code's search for lower electronic states ran on each final structure, on the coarser mesh, and included magnetic ones. PBEsol and RPBE repeated the main sites as single points on r²SCAN's structures, at 360 and 360 eV. The structures were scaled by 0.996 for PBEsol and 1.011 for RPBE, which brings the pure host to that functional's own volume. There is no spin–orbit coupling, and no vibration or temperature. Neighbours are listed out to 3.22 Å, or to 1.22 times the nearest one's distance if that is more.", "known_errors": "These segregation energies haven't been checked against measurements. Wider or longer cells, or denser k-meshes, moved the energies of ten substitutional solutes in nonmagnetic elemental metals by 0.005 eV (5%) on average, and at most by 0.02. Larger cells weren't tried in compounds. A search with three times the starts and no symmetry changed one of 13 cases drawn at random, none of them an interstitial, by over 0.01 eV. That was Ni in TiN, by 0.06, which can leave its site in several directions. A metal's expansion is an estimate, corrected by the finer mesh's stress and a guessed stiffness, and can differ by 0.05 Å from its relaxed structure's.", "segregation_energy_on_the_site_nearest_the_fault's_middle_eV": {"r2SCAN": -0.77, "PBEsol": -0.798, "RPBE": -0.739}, "agreement": "The methods agree on the sign. They span 0.059, or 8% of their mean size.", "lowest_site_near_the_fault": {"height_ang": -1.73, "segregation_energy_eV": {"r2SCAN": -0.808, "PBEsol": -0.821, "RPBE": -0.756}}, "sites": [{"height_ang": -0.83, "segregation_energy_eV": {"r2SCAN": -0.77, "PBEsol": -0.798, "RPBE": -0.739}, "r2SCAN": {"without_the_guest": {"neighbours_ang": "1 Ru at 2.570, 4 Ru at 2.678, 2 Ru at 2.704, 2 Ru at 2.724, 2 Ru at 2.911, 2 Ru at 3.152", "bader_charge_e": 0.0}, "neighbours_ang": "1 Ru at 2.574, 4 Ru at 2.733, 1 Ru at 2.785, 1 Ru at 2.794, 1 Ru at 2.799, 1 Ru at 2.806, 2 Ru at 2.986, 2 Ru at 3.200", "move_off_the_site_ang": 0.01, "bader_charge_e": 0.39, "segregation_on_the_coarser_mesh_eV": -0.788}}, {"height_ang": -1.73, "segregation_energy_eV": {"r2SCAN": -0.808, "PBEsol": -0.821, "RPBE": -0.756}, "r2SCAN": {"without_the_guest": {"neighbours_ang": "1 Ru at 2.570, 2 Ru at 2.589, 2 Ru at 2.639, 4 Ru at 2.678, 2 Ru at 2.704", "bader_charge_e": 0.0}, "neighbours_ang": "1 Ru at 2.599, 2 Ru at 2.681, 1 Ru at 2.728, 2 Ru at 2.745, 3 Ru at 2.764, 2 Ru at 2.791", "move_off_the_site_ang": 0.05, "bader_charge_e": 0.38, "segregation_on_the_coarser_mesh_eV": -0.838}}, {"height_ang": -3.2, "segregation_energy_eV": {"r2SCAN": -0.074}, "r2SCAN": {"without_the_guest": {"neighbours_ang": "2 Ru at 2.589, 4 Ru at 2.647, 2 Ru at 2.704, 4 Ru at 2.725", "bader_charge_e": 0.01}, "neighbours_ang": "2 Ru at 2.673, 4 Ru at 2.712, 1 Ru at 2.770, 2 Ru at 2.776, 3 Ru at 2.791", "move_off_the_site_ang": 0.01, "bader_charge_e": 0.44, "segregation_on_the_coarser_mesh_eV": -0.134}}, {"height_ang": -8.68, "segregation_energy_eV": {"r2SCAN": -0.015}, "r2SCAN": {"without_the_guest": {"neighbours_ang": "6 Ru at 2.642, 2 Ru at 2.696, 4 Ru at 2.704", "bader_charge_e": 0.0}, "neighbours_ang": "6 Ru at 2.710, 4 Ru at 2.764, 2 Ru at 2.767", "move_off_the_site_ang": 0.0, "bader_charge_e": 0.43, "segregation_on_the_coarser_mesh_eV": -0.034}}, {"height_ang": 10.25, "role": "the reference", "stands_at_eV": 0.0, "r2SCAN": {"without_the_guest": {"neighbours_ang": "6 Ru at 2.642, 6 Ru at 2.705", "bader_charge_e": 0.0}, "neighbours_ang": "4 Ru at 2.706, 2 Ru at 2.712, 4 Ru at 2.767, 2 Ru at 2.776", "move_off_the_site_ang": 0.0, "bader_charge_e": 0.42}}], "relaxation_volume_at_the_reference_from_the_cell's_pressure_r2SCAN_ang3": 6.0, "clean_fault_r2SCAN": {"energy_mJ_per_m2": 1213, "expansion_along_the_normal_ang": 0.19, "volume_for_each_site_ang3": 13.62}, "perfect_crystal_r2SCAN": {"space_group": "P6_3/mmc (194)", "unstrained_cell_to_which_the_indices_refer": {"a_ang": 2.704, "b_ang": 2.704, "c_ang": 4.263, "alpha": 90.0, "beta": 90.0, "gamma": 120.0}, "bulk_modulus_at_fixed_shape_and_sites_GPa": 338}, "structures_r2SCAN": {"about": "The atoms are those nearest the guest, in Å from it, with z along the fault's normal.", "cell_ang": [[5.409, -8.525, 0.0], [5.409, 8.525, 0.0], [0.27, 0.0, 21.272]], "at_a_height_of_-0.83_ang": ["Sb 0.000 0.000 0.000", "Ru 0.263 0.000 2.561", "Ru -1.357 2.185 -0.924", "Ru 1.357 2.186 -0.922", "Ru -1.357 -2.185 -0.924", "Ru 1.357 -2.186 -0.922", "Ru 2.785 0.000 0.020", "Ru -2.794 0.000 0.007", "Ru -1.372 0.000 -2.439", "Ru 1.369 0.000 -2.450", "Ru -1.108 2.222 1.658", "Ru -1.108 -2.222 1.658", "Ru 1.647 2.179 1.667", "Ru 1.647 -2.179 1.667", "Ru -2.418 0.000 2.553", "Ru -0.001 2.129 -3.184", "Ru -0.001 -2.129 -3.184", "Ru 2.972 0.000 2.562", "Ru -0.002 4.271 -0.009", "Ru -0.002 -4.271 -0.009", "Ru 0.270 2.144 4.010", "Ru 0.270 -2.144 4.010", "Ru -3.784 -2.114 1.659", "Ru -3.784 2.114 1.659", "Ru -4.055 -2.135 -0.907", "Ru -4.055 2.135 -0.907", "Ru 2.705 2.134 -3.192", "Ru -2.708 -2.133 -3.191", "Ru -2.708 2.133 -3.191", "Ru 2.705 -2.134 -3.192"], "at_the_reference": ["Sb 0.000 0.000 0.000", "Ru -1.379 -2.185 0.804", "Ru -1.379 2.185 0.804", "Ru 1.379 -2.186 0.804", "Ru 1.379 2.186 0.804", "Ru 0.000 -2.195 -1.594", "Ru 0.000 2.195 -1.594", "Ru -1.391 0.000 -2.390", "Ru 1.392 0.000 -2.391", "Ru 2.768 0.000 -0.007", "Ru -2.768 0.000 -0.006", "Ru 1.372 0.000 2.412", "Ru -1.373 0.000 2.413", "Ru 2.705 -2.141 -1.561", "Ru 2.705 2.141 -1.561", "Ru -2.706 -2.141 -1.561", "Ru -2.706 2.141 -1.561", "Ru 0.000 -2.136 3.136", "Ru 0.000 2.136 3.136", "Ru 0.000 4.255 0.009", "Ru 0.000 -4.255 0.009", "Ru -1.355 -2.142 -3.903", "Ru -1.355 2.142 -3.903", "Ru 1.355 -2.141 -3.903", "Ru 1.355 2.141 -3.903", "Ru 4.060 -2.141 0.784", "Ru 4.060 2.141 0.784", "Ru 2.705 -2.137 3.145", "Ru 2.705 2.137 3.145", "Ru -2.705 -2.136 3.145"]}, "run_times": ["r²SCAN relaxation of the perfect crystal, in the DFT code (2 atoms): 19 s on 8 vCPUs (AMD EPYC).", "r²SCAN single points of the perfect crystal, in the DFT code (18 atoms): 277 s on 8 vCPUs (AMD EPYC).", "r²SCAN relaxations and single points along a slip, in the DFT code (18 atoms): 1,127 s on 16 vCPUs (AMD EPYC).", "a search of a guest's sites and forms on the learned potential PET-MAD (144 atoms): 45 s on 16 vCPUs (AMD EPYC).", "r²SCAN runs of the wide cell without a guest, in the DFT code, 2 runs (144 atoms): 306 to 1,258 s each on 16 vCPUs (AMD EPYC, Intel Xeon).", "r²SCAN relaxation and single point of a guest at one site, in the DFT code, 5 runs (144 atoms): 4,048 to 4,433 s each on 16 vCPUs (AMD EPYC, Intel Xeon).", "PBEsol search for the perfect crystal's volume, in the DFT code (2 atoms): 7 s on 8 vCPUs (AMD EPYC).", "PBEsol single points on r²SCAN's structures, in the DFT code, 3 runs (144 atoms): 631 to 916 s each on 16 vCPUs (AMD EPYC, Intel Xeon).", "RPBE search for the perfect crystal's volume, in the DFT code (2 atoms): 9 s on 8 vCPUs (AMD EPYC).", "RPBE single points on r²SCAN's structures, in the DFT code, 3 runs (144 atoms): 654 to 954 s each on 16 vCPUs (AMD EPYC, Intel Xeon)."]}